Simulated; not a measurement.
{"formula": "Ta2MoTe6", "space_group": "Cm", "property": "Bader charges", "method": {"name": "r²SCAN+rVV10, with Bader's analysis of the density", "program": "our DFT code", "known_error": "In our tests on over 100 crystals, our DFT code's and VASP's mean charges of an element differed by 0.01 e in the median, and by about 0.3 e at most, in perchlorates, where our DFT code's match a calculation with all the electrons."}, "notes": ["A Bader charge is not an oxidation state: in a salt it's usually smaller, and in an alloy it also counts how the atoms share the space.", "Our own script averages the atoms' charges, and gives any maximum of the density on a bond between two like atoms of a non-metal or metalloid to those atoms.", "Electrons between the atoms, as in an electride, count as an atom's unless the density has a maximum there.", "The values leave out spin–orbit coupling."], "caution": "The crystal's structure or ground state is in some doubt; see the notes after the results.", "values": {"mean_charges_e": {"Ta": 1.3, "Mo": 0.67, "Te": -0.55}, "mean_basin_volumes_Å3": {"Ta": 15.8, "Mo": 16.8, "Te": 31.9}}, "structure": {"cell": {"a": 6.321, "b": 10.95, "c": 7.252, "beta": 106.9}, "sites": [["Ta", "4b", 0, 0.1668, 0], ["Mo", "2a", 0.5025, 0, -0.0001], ["Te", "2a", 0.0862, 0, 0.7408], ["Te", "2a", 0.2582, 0, 0.2579], ["Te", "4b", 0.0784, 0.3354, 0.7398], ["Te", "4b", 0.2518, 0.3354, 0.2595]], "relaxed_in": "r²SCAN+rVV10", "starting_structure": "a guess, made by putting other elements into another crystal's structure, and relaxing or resizing it with learned potentials"}, "ground_state": {"method": "r²SCAN+rVV10", "program": "our DFT code", "energy_above_hull_meV_per_atom": 25, "magnetic_order": "antiferromagnetic"}, "notes_on_the_results": {"notes": ["The remaining notes are on the crystal's structure and ground state.", "Learned potentials relaxed some other structures of this formula and put them higher, and DFT didn't calculate them, so one may still be lower.", "Only some starts reach its moments, and DFT often gives such a metal moments that the real one lacks, so this one's may not be real.", "In its magnetic order, a distortion shifts atoms by up to 0.01 Å, which is averaged out in the structure that is given."]}, "run_times": {"this_property": ["Our DFT code, r²SCAN+rVV10 single point with Bader charges (18 atoms, 180 k-points, spin-polarised): 5.2 min on 16 vCPUs (AMD EPYC)."]}}